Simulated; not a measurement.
{"formula": "Ra3Re2O9", "space_group": "R-3m", "property": "orbital make-up of the electronic states", "method": {"name": "r²SCAN, with Löwdin's projections of the states", "program": "our DFT code", "known_error": "In our tests on 61 crystals, our DFT code and VASP agreed within 0.05 eV on a centre and 1 point on a share nine times in ten, but another choice of orbitals often changes a share by 10 to 60% of itself, and typically moves a centre by 0.1 eV, or by 0.3 for an early metal's d and 0.7 for a metal's p."}, "notes": ["Our DFT code projects the states on free atoms' orbitals, made orthogonal by Löwdin's method, and our own script averages over energy, so counts and shares are approximate.", "A shell's centre is the mean energy of the middle 80% of its filled states, over all its element's atoms, and its marks are the means around their 10% and 90% points. Its count includes its share of the bonds, so a formally empty shell has one too.", "What a shell has below the lowest energy that is counted, as in the 2s bands of N, O and F, is left out, so its count can be short.", "Energies are from the Fermi level, and states are counted down to −12 eV. A shell may have gaps between its marks, so its centre is a mean and needn't be a level. Weight in a distant band can pull a mark far out, and the centre too.", "Densities of states are of both spins, and are converged to about 5%, except beside narrow peaks and in dips. Those at the Fermi level are averaged over about 0.1 eV, so beside a steep edge they take in its tail.", "The rest of the states lies in shells that aren't named, such as most elements' outer s, or in no orbital, as between the atoms. Most metals' empty p shells aren't projected on, so their neighbours' counts and shares take in part of that weight.", "The empty d shell of Ra is projected on for the shares, and not for the counts.", "The d shell of Ra is wide enough to take in part of the neighbours' states, so its weight at the Fermi level can be too high.", "These states are calculated without spin–orbit coupling, which would split Re 5d.", "The remaining notes are on the crystal's structure and ground state.", "Nearly all the compounds of Ra from which the hull is built are copies of like elements' compounds, so a missing competing phase is likelier than usual.", "Without a U, r²SCAN can turn an insulating oxide or halide with moments into a metal.", "The magnetic orders were compared without spin–orbit coupling, which is strong on Re, and can change which is lowest.", "r²SCAN can give a metal moments that are too large, or that the real one lacks, and can choose the wrong order."], "caution": "The crystal's structure or ground state is in some doubt; see the notes after the results.", "values": {"filled_shells": {"Re 5d": {"electrons_per_atom": 4.1, "centre_eV": -6.27, "lower_mark_eV": -8.1, "upper_mark_eV": -1.6}, "O 2p": {"electrons_per_atom": 5.0, "centre_eV": -4.68, "lower_mark_eV": -7.5, "upper_mark_eV": -3.0}}, "states_at_the_fermi_level_per_eV_per_atom": 0.22, "mean_states_per_eV_per_atom_in_ranges_from_the_fermi_level": {"−1.5 to 0 eV": 0.095, "−0.3 to 0 eV": 0.2, "0 to 0.3 eV": 0.42, "0 to 1.5 eV": 0.47}, "shares_at_the_fermi_level_percent": {"Re 5d": 55, "O 2p": 38, "Ra 6d": 4, "the rest": 3}, "states_at_the_fermi_level_per_eV_per_atom_of_its_element": {"Ra 6d": 0.038, "Re 5d": 0.86, "O 2p": 0.13}}, "structure": {"cell": {"a": 5.819, "c": 21.243}, "sites": [["Ra", "3a", 0, 0, 0], ["Ra", "6c", 0, 0, 0.2119], ["Re", "6c", 0, 0, 0.3904], ["O", "9e", 0.5, 0, 0], ["O", "18h", 0.1545, 0.8455, 0.5645]], "relaxed_in": "r²SCAN", "starting_structure": "a guess, made by putting other elements into another crystal's structure, with its cell estimated from like compounds, by learned potentials and a fit to DFT's volumes"}, "ground_state": {"method": "r²SCAN", "program": "our DFT code", "energy_above_hull_meV_per_atom": 0, "magnetic_order": "ferromagnetic", "kind_of_order_is_decided_in_this_method": false}, "notes_on_the_results": {"notes": ["Within 1.5 eV of the Fermi level the density of states, per eV and atom and averaged over about 0.1 eV, is highest (0.73) at +0.50 eV. It stays above half of that from +0.12 to +0.78 eV. Unaveraged, it is under 0.002, as in a gap or a very light band, from about −2.62 to −0.97 eV.", "The remaining notes are on the crystal's structure and ground state.", "The magnetic order is undecided, since the lowest states are too close to rank with confidence.", "The Re ions lie on a symmetry axis and, by a rough count from the net moment, may have their d level partly filled, and no run started from a Jahn–Teller distortion that alternates from ion to ion. So r²SCAN could have missed a gap that needs such a distortion, or an order of the orbitals or charges.", "Spin–orbit coupling takes the ground state's density of states at the Fermi level from 0.22 to 0.27 per eV per atom."]}, "run_times": {"this_property": ["Our DFT code, r²SCAN single point with density of states, 2 runs (14 atoms, 7×7×7 k-mesh, 14×14×14 k-mesh for the density of states, spin-polarised): 84 s to 3.4 min each on 16 vCPUs.", "Of these, the runs added for the analysis of the shells (methods run: r²SCAN) used 22 vCPU-minutes.", "Of these, the runs added for the analysis of the Fermi level (methods run: r²SCAN) used 54 vCPU-minutes.", "A calculation may also rest on runs that weren't added for it."]}}